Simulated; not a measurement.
{"property": "local vibrational modes of a defect", "host": "monoclinic HfO₂", "formula": "HfO2", "defect": "an interstitial H paired with an interstitial O", "symbol": "H_i–O_i", "charge": "+1", "space_group_of_the_host": "P2_1/c", "series": ["Local modes of an interstitial H paired with another defect, in monoclinic HfO₂", "Local modes of H_i–O_i in monoclinic HfO₂, by charge", "Local modes of H_i–O_i(+1) across hosts"], "method": "Every value is calculated by DFT, and not measured, in the plane-wave PAW program VASP 6.6.1, and is in the meta-GGA r²SCAN unless it's under another method's name. The cell has 96 sites, on the lattice of r²SCAN in our DFT code, with one mean-value k-point, a cutoff of 500 eV and the PAW files H_GW, Hf_sv_GW and O_GW_new. Its charge has a uniform background, and its forces no correction for that. Each run began with a rough one in PBEsol, from neutral atoms, whose mismatch in charge can set off a BRMIX warning there. The form and spin that it starts from were the lowest at this charge in HSE06, in a search of many sites, shapes and spins in our DFT code, on an earlier build, in which this charge is stable for some Fermi levels. That leaves out states whose carrier spreads into the host's bands. Such a search misses a lower form in about 4% of cases. r²SCAN relaxed that start, and moved each light atom (H#1 and O#2) by ±0.02 Å along three axes. The other force constants began as the perfect supercell's in r²SCAN, with guessed springs for new bonds. Those that a local mode needs were then calculated, by further moves along it, until at least 95% of it lay along calculated moves. That analysis is by our own code. To compare methods, the screened hybrid HSE06 and the GGAs PBEsol and RPBE were each set to relax the defect in that cell, and to move it there along the highest of those modes, up to three (only the highest of a degenerate set), allowing for a small change in their shape. As a check, r²SCAN did the same in a larger cell, of 144 sites. All keep that one lattice. Each method's own would change its values. A stretch's anharmonic levels solve Schrödinger's equation on r²SCAN's curve along that mode alone. That leaves out its coupling to bends, rotation and the neighbours' own motion, which matters most for H between two atoms or in a strong hydrogen bond. There is no dispersion term, spin–orbit coupling, temperature or zero-point expansion of the lattice.", "lab_check": "For modes of H, r²SCAN passed a check against 43 measured lines, mostly stretches, in Si, Ge, III–V and II–VI compounds and oxides. Taking the anharmonic fundamental where one is given, it was 3.3% off on average and 12% at worst, and its changes between defects in one host were 15% off, with the right sign in all 61 that were over 3%. Ten of those stretches have only a harmonic value, which was 5% too high on average. With the same anharmonic shifts, HSE06 was about 4% off (mostly too high), PBEsol 6% (mostly too low) and RPBE 3%. For modes of heavier atoms, r²SCAN passed a check against 45 measured lines in semiconductors, with none in an oxide. It found no mode for one. Its harmonic values of the rest were 2.0% off on average and 9% at worst, and its changes between defects in one host were 8% off, with the right sign in 269 of the 270 that were over 3%. HSE06 was about 2% off, and PBEsol and RPBE 3 to 4% too low. Over both H and heavier atoms, 45 isotope shifts were 4.6% off. Most of the measured lines were read in abstracts, reviews and tables, and no mode in a gap of the host's bands was among them.", "known_error": "In 95 defects in oxides, nitrides and other crystals with wide gaps, a cell of about twice this size changed local modes by 0.5% on average and 2.6% at most, but for one that relaxed otherwise. A 2×2×2 k-mesh changed those of about 120 defects by 0.2% on average and 3% at most. Harder PAW files at 950 eV changed 115 defects' modes by 0.5% on average and 7% at most. Moving every atom changed three defects' by at most 0.2%. A mode near a band's edge can count as local in one cell and not in another, and one can be missed if it's weakly localised, above all in a gap, or if it lies mostly on a displaced neighbour. Under 1,000 cm⁻¹ HSE06's values, which come from its forces, are now and then rough. ", "definitions": "A local mode here lies outside the perfect crystal's phonon bands (over 1% above their top, or in a gap and 2.5% clear of them), and has at least 30% of its kinetic energy on the light atoms and their neighbours. The defect's other atoms may have modes of their own, which are given apart, and only where they were calculated and lie over 2% above the bands. The point group is that of the atoms within about 3 Å of the defect, to 0.05 Å. Modes that it makes degenerate are given as one, at their mean, since the cell's shape and its k-points can split them, and can lower the point group too. Wavenumbers are harmonic unless they're called anharmonic, and are for each element's commonest isotope. Whether a mode shows in infrared absorption or Raman scattering isn't calculated. A light atom's force constants and own wavenumbers are with every other atom held, along its three principal axes, and aren't lines of a spectrum. Its quartiles are those of the wavenumbers among which its kinetic energy along that axis is shared once all atoms move. Inside the host's bands these are rough, since they rest mostly on the perfect crystal's force constants, and are no sharp lines. A small v is a vacancy.", "structure_in_r²SCAN": {"shape": "One H lies between the sites, with 1 O at 0.98 Å. One O lies 0.97 Å from a 3-fold site of O, with 1 O at 1.49 Å and 3 Hf at 2.15 to 2.87 Å. Those two atoms are 3.44 Å apart.", "point_group": "C1", "atoms_Å": {"H#1": "0.000 0.000 0.000", "O#2": "0.638 -2.211 -2.551", "O#3": "0.305 -0.757 -0.533", "O#4": "1.125 -1.513 -3.773", "Hf#5": "-0.334 -0.296 -2.679", "Hf#6": "2.628 -2.988 -3.158", "Hf#7": "2.325 0.104 -0.538", "Hf#8": "-0.777 -2.609 -0.084", "O#9": "1.019 1.571 0.170"}, "largest_force_left_eV/Å": 0.008}, "electrons_in_r²SCAN": {"net_spin_μB": 0, "least_gap_within_one_spin_at_the_k_point_eV": 4.52, "energies_of_other_net_spins_above_it_unrelaxed_eV": {"2 μB": 3.69}}, "top_of_the_host's_phonon_bands_in_r²SCAN": "820 cm⁻¹, from the force constants of a perfect cell of 144 sites. Those lack the long-range field of the longest longitudinal optical waves, which may lie higher, or in a gap. Without that field a gap among the optical bands can also close, and a mode in it then isn't listed.", "local_modes": [{"r²SCAN_wavenumber_cm⁻¹": 3527, "degeneracy": 1, "lies": "330% above the host's phonon bands", "motion": "It mainly stretches O#3–H#1.", "shares_of_its_kinetic_energy": {"H#1": 0.94, "O#3": 0.06}, "moves_for_a_longest_of_1": {"H#1": "-0.35 0.75 0.56", "O#3": "0.02 -0.05 -0.03"}, "changes_of_bonds_with_those_moves": {"H#1–O#3": 1.06, "H#1–Hf#7": 0.43}, "isotopes_in_r²SCAN": [{"change": "D in place of H at H#1", "wavenumber_cm⁻¹": 2565, "shift_cm⁻¹": -962.2, "ratio_of_H's_to_D's": 1.375}, {"change": "¹⁸O in place of ¹⁶O at O#3", "wavenumber_cm⁻¹": 3516, "shift_cm⁻¹": -11.0}], "anharmonic_in_r²SCAN": {"fundamental_cm⁻¹": 3328, "change_from_the_harmonic_%": -5.6, "first_overtone_cm⁻¹": 6448, "fundamental_with_D_cm⁻¹": 2461, "ratio_of_H's_to_D's": 1.353, "change_in_O#3–H#1_in_Å_and_energy_in_eV": ["-0.255 2.904", "-0.128 0.492", "0.000 0.000", "0.128 0.262", "0.255 0.787", "0.383 1.348", "0.511 1.845"], "notes": ["Of the terms that are left out, the neighbours' giving way to its mean pull would by itself lower it by roughly 2%."]}, "by_method_cm⁻¹": {"r²SCAN": 3527, "HSE06": 3594, "PBEsol": 3272, "RPBE": 3449, "r²SCAN in the larger cell": 3535}, "methods'_range_as_%_of_their_mean": 9.3}, {"r²SCAN_wavenumber_cm⁻¹": 917, "degeneracy": 1, "lies": "12% above the host's phonon bands", "motion": "H#1 moves across its bond to O#3: a bend, or wag.", "shares_of_its_kinetic_energy": {"H#1": 0.84, "O#3": 0.08}, "moves_for_a_longest_of_1": {"H#1": "-0.77 -0.56 0.32", "O#3": "0.04 0.06 -0.01"}, "changes_of_bonds_with_those_moves": {"H#1–Hf#7": 0.85}, "isotopes_in_r²SCAN": [{"change": "D in place of H at H#1", "no_value": "It then mixes with other modes, or no longer counts as local."}, {"change": "¹⁸O in place of ¹⁶O at O#3", "wavenumber_cm⁻¹": 913, "shift_cm⁻¹": -4.0}], "by_method_cm⁻¹": {"r²SCAN": 917, "HSE06": 946, "PBEsol": 892, "RPBE": 886, "r²SCAN in the larger cell": 920}, "methods'_range_as_%_of_their_mean": 6.5}, {"r²SCAN_wavenumber_cm⁻¹": 895, "degeneracy": 1, "lies": "9% above the host's phonon bands", "motion": "It mainly stretches O#4–O#2.", "shares_of_its_kinetic_energy": {"O#2": 0.49, "O#4": 0.49}, "moves_for_a_longest_of_1": {"H#1": "-0.40 -0.15 -0.10", "O#2": "-0.35 -0.46 0.82", "O#4": "0.33 0.38 -0.86"}, "changes_of_bonds_with_those_moves": {"H#1–Hf#7": 0.37, "O#2–O#4": 1.99, "O#2–Hf#5": 0.31, "O#2–Hf#6": 0.39, "O#2–Hf#8": -0.94}, "isotopes_in_r²SCAN": [{"change": "¹⁸O in place of ¹⁶O at O#2", "wavenumber_cm⁻¹": 871, "shift_cm⁻¹": -24.8}, {"change": "¹⁸O in place of ¹⁶O at O#4", "wavenumber_cm⁻¹": 871, "shift_cm⁻¹": -24.4}], "by_method_cm⁻¹": {"r²SCAN": 895, "HSE06": 984, "PBEsol": 874, "RPBE": 848, "r²SCAN in the larger cell": 899}, "methods'_range_as_%_of_their_mean": 15.1}, {"r²SCAN_wavenumber_cm⁻¹": 834, "degeneracy": 1, "lies": "2% above the host's phonon bands, but so near them that the longest longitudinal optical waves, which the cell lacks, may reach it", "motion": "H#1 moves across its bond to O#3: a bend, or wag.", "shares_of_its_kinetic_energy": {"H#1": 0.81, "O#3": 0.05}, "moves_for_a_longest_of_1": {"H#1": "-0.55 0.31 -0.77", "O#3": "0.03 -0.03 0.05"}, "changes_of_bonds_with_those_moves": {"H#1–Hf#7": 0.35}, "isotopes_in_r²SCAN": [{"change": "D in place of H at H#1", "no_value": "It then mixes with other modes, or no longer counts as local."}, {"change": "¹⁸O in place of ¹⁶O at O#3", "wavenumber_cm⁻¹": 832, "shift_cm⁻¹": -2.4}]}], "light_atoms_in_r²SCAN": [{"atom": "H#1", "neighbours_Å": {"O#3": 0.975, "Hf#7": 2.389}, "angle_between_them_°": 67, "nearest_N_O_or_F_that_it_faces": "O#9, at 1.88 Å from it and 2.54 Å from O#3, with an angle of 122° at the H", "principal_axes": [{"axis": "-0.35 0.75 0.56", "force_constant_eV/Å²": 43.5, "own_wavenumber_cm⁻¹": 3428, "quartiles_cm⁻¹": [3530, 3530, 3530]}, {"axis": "0.78 0.56 -0.26", "force_constant_eV/Å²": 2.83, "own_wavenumber_cm⁻¹": 874, "quartiles_cm⁻¹": [920, 920, 920]}, {"axis": "0.51 -0.34 0.79", "force_constant_eV/Å²": 2.38, "own_wavenumber_cm⁻¹": 801, "quartiles_cm⁻¹": [830, 830, 830]}], "harmonic_zero_point_energy_saved_by_D_meV": 90}, {"atom": "O#2", "neighbours_Å": {"O#4": 1.49, "Hf#5": 2.151, "Hf#6": 2.221, "Hf#8": 2.871}, "principal_axes": [{"axis": "-0.35 -0.46 0.82", "force_constant_eV/Å²": 26.0, "own_wavenumber_cm⁻¹": 665, "quartiles_cm⁻¹": [220, 790, 900]}, {"axis": "-0.68 0.73 0.12", "force_constant_eV/Å²": 11.6, "own_wavenumber_cm⁻¹": 444, "quartiles_cm⁻¹": [390, 420, 480]}, {"axis": "0.65 0.51 0.56", "force_constant_eV/Å²": 3.56, "own_wavenumber_cm⁻¹": 246, "quartiles_cm⁻¹": [180, 190, 240]}]}], "bonds_by_method_Å": {"H#1–O#3": {"r²SCAN": 0.975, "HSE06": 0.972, "PBEsol": 0.996, "RPBE": 0.981, "r²SCAN in the larger cell": 0.975}, "H#1···O#9": {"r²SCAN": 1.88, "HSE06": 1.865, "PBEsol": 1.808, "RPBE": 1.888, "r²SCAN in the larger cell": 1.893}, "O#2–O#4": {"r²SCAN": 1.49, "HSE06": 1.457, "PBEsol": 1.487, "RPBE": 1.506, "r²SCAN in the larger cell": 1.49}}, "host_crystal": {"primitive_cell_Å": ["5.1136 0.0000 -0.0068", "0.0000 5.1816 0.0000", "-0.8647 0.0000 5.2237"], "supercell_matrices": {"96 sites": [[0, 0, -2], [2, 0, 1], [-1, -2, 0]]}}, "run_times": ["r²SCAN relaxation, force constants and local modes, in VASP, in the small cell (98 atoms): 3,820 s on 32 vCPUs (AMD EPYC).", "HSE06 relaxation and displacements, in VASP, in the small cell (98 atoms): 4,234 s on 32 vCPUs (AMD EPYC).", "PBEsol relaxation and displacements, in VASP, in the small cell (98 atoms): 766 s on 16 vCPUs (Intel Xeon).", "RPBE relaxation and displacements, in VASP, in the small cell (98 atoms): 767 s on 16 vCPUs (AMD EPYC).", "r²SCAN relaxation and displacements, in VASP, in the main cell (146 atoms): 1,640 s on 32 vCPUs (Intel Xeon).", "r²SCAN single point at another spin, in VASP, in the small cell (98 atoms): 193 s on 32 vCPUs (Intel Xeon)."]}